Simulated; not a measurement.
{"film": "amorphous In–Ga oxide (In:Ga = 1:5)", "defect": "an added N₂ molecule", "series": "N₂ molecules in amorphous In–Ga oxide (In:Ga = 1:5), from site to site", "method": "Plane-wave PAW DFT in our DFT code, at the one k-point (¼, ¼, ¼) and at the film's own fixed lattice. r²SCAN found the structures, with the middle of a smooth cutoff at 330 eV in the searches and then at 540 eV. HSE06, DD-PBE0 and HISS are single points at those structures, at 510 eV. DD-PBE0 has 1/ε∞ = 0.298 of exact exchange, by the film's calculated ε∞, and HISS is a double range-separated hybrid. An even number of electrons was relaxed without spin, and then tested for a lower magnetic state in r²SCAN, but not in the hybrids. \"HSE06, relaxed\" is no single point, but has each structure converged again in HSE06. At each charge DFT relaxed starting structures about the site. Where a first round of those gave a form of the wanted sort, with an even number of electrons, a learned potential proposed more. The lowest form of that sort was taken, which needn't be the lowest in the cell. Where hops were searched, it then settled, step by step, into any lower minimum that it reaches with its charge kept, either over less than 0.2 eV or, if that minimum is no hop away, by a way no higher than its lowest hop. The film wasn't annealed about it. Only whole, neutral N₂ was searched. The first starts lay within about 3.5 Å of the chosen O, and were followed wherever they relaxed to. No dispersion correction was added, which would lower a molecule's energy in the film. Its turning and rattling are treated as harmonic vibrations, which is crude in a wide void. A hop moves the defect by over 1.5 Å, or changes which anions are bonded to each other. It keeps its charge all the way, and in r²SCAN has a barrier back of at least 0.15 eV. Ways on which the charge leaves for a band weren't aimed at, and don't count. A hop may only cross the void that it's in, and leaving that can take several times as much, so the lowest doesn't show how mobile it is. It starts beside its cell's widest void, so the barriers to leaving that are probably higher than those between narrower places. A hop's barrier is r²SCAN's highest saddle over the start, with no zero-point energy or correction for images. Where it has several, those within 0.1 eV of that one were tested too, and some lower ones, as where its prefactor is large. Its rate adds the waiting time over any of them that lengthens the wait by a quarter or more in some method. An untested one may still be the slowest. A rate is along that one way, and counts no time in any minimum but the start. A hop's end may fall further. A single hop may be undone, so these aren't the activation energies of diffusion. Climbing-image nudged elastic bands (NEBs) ran towards the likeliest neighbouring minima. A saddle was sought at each hump, and any that converged was relaxed down both sides, until saddles, or NEBs with no hump, joined the two ends, or a few rounds had run. The lowest hops found are given, with each sort of end in turn. Rates are from harmonic transition-state theory with quantum modes and no thermal expansion, times Skodje and Truhlar's tunnelling factor for a parabolic barrier. A prefactor is one saddle's rate divided by exp(−barrier/kT), so it includes the zero-point energy, which the barrier leaves out. Every method's rate has r²SCAN's prefactor, in which any other mode within 15 cm⁻¹ of zero counts as 15. The modes are the whole cell's, at the lower cutoff. Structures and charges are r²SCAN's. A way that was still unjoined after a few rounds of NEBs was dropped, unless those put it under every joined hop, in which case more were run. In, Ga and Zn count as bonded to O, F or N within 2.65, 2.35 and 2.5 Å, and to Cl within 0.35 more. Two anions are bonded within 2.1 Å, or 2.3 with Cl. A metal's count of O leaves out an added O₂. Its bond to O is broken or made if it passes that length by 0.15 Å on both sides.", "film's_making": "The film is modelled by 8 cubic, periodic and stoichiometric cells of 180 atoms, with no surface and no hydrogen of their own. A learned potential cooled each from a melt, at 10 K/ps from 1,900 to 700 K, at no pressure. r²SCAN relaxed the cells to zero pressure, though a cube keeps a shear stress of about 1 GPa, and aged them: it put a vacancy (neutral, and +2) or a proton at each O, or a hydride beside each metal atom, relaxed, undid that and relaxed again, and kept any form that was over 0.04 eV lower with no O–O or metal–metal bond. A wider search can still find lower ones. A sputtered or ALD film isn't made so, and its structure may differ.", "known_errors": "At 14 sites of seven such defects in two compositions, r²SCAN's search was repeated with about twice the starts and paths. Two, of F and Cl in an O's place, found lower starts and hadn't ended. Of the others' 14 lowest barriers, eight stayed within 0.05 eV, and six fell, by 3 to 23%, so a lower hop is often missed. Converged again in cells four times as large, in r²SCAN at the lower cutoff, 13 barriers moved by 0.06 eV (root mean square; 4% of their mean), and one of them by about 20%. Another, which moves 26 atoms, didn't converge there. At the same structures, 94 r²SCAN barriers, none of them O₂'s, differed in VASP by 0.05 eV (root mean square; 4% of their mean), and the oxide ion's by 9%. Against the RPA at the same structures, 131 barriers of F, Cl, N₂ and the oxide ion differed by 8% in r²SCAN, 4% in HSE06, 5% in DD-PBE0 and 14% in HISS (root mean squares, over their mean of 1.3 eV). These defects' prefactors weren't tested, and nor was the harmonic approximation.", "lab_check": "We know of no measured barrier or rate that is surely this defect's, so these values are unchecked.", "cell": {"atoms": "In12 Ga60 O108", "side_Å": 12.96, "film's_density_g/cm³": 5.5}, "site": "cell 5, site 79, an O that was chosen beside its cell's widest void", "charges": [{"charge": "0", "start": {"it_is": "an N₂ molecule", "bonds": ["N–N at 1.097 Å"], "its_anions": [{"atom": "N", "its_metals_(and_how_many_O_each_has)": "none", "Bader_charge_e": -0.08}, {"atom": "N", "its_metals_(and_how_many_O_each_has)": "none", "Bader_charge_e": -0.05}]}, "search": "12 relaxations at neighbouring places, 17 NEBs and 13 saddles, some of which may be the same", "hops": [{"hop": "N₂ moves to another place", "its_move_Å": 3.96, "saddles_on_the_way": 2, "film's_change": {"furthest_move": "N by 3.97 Å", "move_over_0.5_Å": "2 N, 2 O and 1 Ga", "bonds_broken": "3 Ga–O", "bonds_made": "2 Ga–O"}, "saddle": {"its_unstable_mode_moves_most": "N", "bonds": ["N–N at 1.098 Å"], "its_anions": [{"atom": "N", "its_metals_(and_how_many_O_each_has)": "In at 2.40 Å (4 O)", "Bader_charge_e": -0.08}, {"atom": "N", "its_metals_(and_how_many_O_each_has)": "none", "Bader_charge_e": -0.01}], "atoms_within_3.5_Å_of_the_moving_N_xyz": "N 0.00 0.00 0.00; N -0.61 0.73 0.55; O 1.62 -0.01 1.94; O -0.59 0.96 -2.27; Ga 2.44 0.58 0.41; Ga -1.96 -0.09 -1.63; O -2.50 -0.65 0.00; O 1.49 2.26 0.26; O 2.67 -0.81 -0.81; In -0.20 0.43 2.89; Ga 0.91 0.19 -3.05; O 0.55 -1.63 -2.69; O 2.02 1.55 -2.23; Ga 1.82 -2.48 -1.66", "imaginary_wavenumber_cm⁻¹": 90}, "end": {"it_is": "an N₂ molecule", "bonds": ["N–N at 1.095 Å"], "its_anions": [{"atom": "N", "its_metals_(and_how_many_O_each_has)": "none", "Bader_charge_e": -0.02}, {"atom": "N", "its_metals_(and_how_many_O_each_has)": "none", "Bader_charge_e": -0.1}]}, "end_over_the_start_eV": {"r²SCAN": 0.41, "HSE06": 0.43, "DD-PBE0": 0.44, "HISS": 0.47, "HSE06, relaxed": 0.43}, "barrier_eV": {"r²SCAN": 1.93, "HSE06": 1.96, "DD-PBE0": 1.96, "HISS": 2.0, "HSE06, relaxed": 1.97}, "barrier's_range_across_methods": {"eV": 0.07, "percent_of_their_mean": 4}, "zero-point_change_eV": 0.0, "rates": {"100 °C": {"prefactor_THz": 2.6, "log10_of_the_rate_per_second": {"r²SCAN": -13.6, "HSE06": -14.1, "DD-PBE0": -14.0, "HISS": -14.6, "HSE06, relaxed": -14.2}, "range_in_decades": 1.0}, "250 °C": {"prefactor_THz": 2.7, "log10_of_the_rate_per_second": {"r²SCAN": -6.1, "HSE06": -6.5, "DD-PBE0": -6.4, "HISS": -6.8, "HSE06, relaxed": -6.5}, "range_in_decades": 0.7}, "400 °C": {"prefactor_THz": 2.7, "log10_of_the_rate_per_second": {"r²SCAN": -2.0, "HSE06": -2.3, "DD-PBE0": -2.2, "HISS": -2.5, "HSE06, relaxed": -2.3}, "range_in_decades": 0.5}}}], "barriers_of_the_other_hops_that_were_found,_in_r²SCAN_at_the_lower_cutoff_eV": [2.17]}], "note_on_the_runs": "A run of rough relaxations has up to four, with the time of all and the steps of the longest.", "run_times": ["rough r²SCAN relaxations of a search, in our DFT code, 3 runs (182 atoms): 1,620 to 1,947 s each on 4 vCPUs (AMD EPYC).", "rough r²SCAN bands, with their saddles and descents, in our DFT code, 17 runs (182 atoms): 219 to 10,478 s each on 4 vCPUs (AMD EPYC, Intel Xeon).", "r²SCAN saddle search and single point, in our DFT code (182 atoms): 767 s on 8 vCPUs (Intel Xeon).", "single points in HSE06, DD-PBE0, HISS, with the search for lower states, in our DFT code, 2 runs (182 atoms): 46 to 50 s each on one H100.", "HSE06 saddle search and single point, in our DFT code (182 atoms): 35 s on one H100.", "r²SCAN relaxation and single point, in our DFT code (182 atoms): 233 s on 8 vCPUs (AMD EPYC).", "HSE06 relaxation and single point, in our DFT code (182 atoms): 26 s on one H100.", "the whole cell's rough r²SCAN force constants, by finite differences, in our DFT code, 2 runs (182 atoms): 258 to 262 s each on one H100."]}